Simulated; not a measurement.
{"series": "Adsorption of OH on GaN(0001)", "what_changes": "how the surface is ended", "about": "These values are gathered from the members' own records, and the series may have further members that aren't given here. A pair of members is compared in the methods that have both. The methods disagree on it if two put it in opposite orders, each by more than any stated margin, and it's otherwise too close to tell if one is within that margin. Signs are counted likewise. A percentage is null where the mean size is within the margin. Agreement between methods doesn't show that they're right.", "quantities": [{"quantity": "adsorption energy, in eV", "methods_and_checks": ["Plane-wave PAW DFT, with one adsorbate in a periodic slab's cell. A learned potential proposed the poses, r²SCAN+rVV10 relaxed the best, and the other functionals took its lowest structure, which they relaxed again on metals and left as it was elsewhere, so another form may be lower in them. Each value is for the lowest structure found in which the adsorbate stays whole, counted from the clean slab and the free adsorbate, and is negative for binding. A member that reacted in every start, or in effect in its lowest structure, is missing. Reactions weren't searched for and no barrier was calculated, so a member with no remark on a lower product may be only metastable too. Members can also differ in their cell, as each one's coverage shows, and unlike surfaces in their slab's thickness and in how fully they're ended."], "members": [{"member": "GaN(0001), with three Cl for every four top Ga atoms", "note": "1.0 per nm²; O bonded to the surface's Ga at 1.89 Å, hydrogen-bonded; the search also met a lower product of a reaction, at -1.83 eV in r²SCAN+rVV10; its class is unchecked against measurements", "r²SCAN+rVV10": -1.59, "rev-vdW-DF2": -1.72, "RPBE-D3": -1.51, "HSE06-D3": -1.29, "ωB97M-V": -1.2}, {"member": "GaN(0001), with three F for every four top Ga atoms", "note": "1.0 per nm²; O bonded to the surface's Ga at 2.07 Å, with 2 Ga–F bonds of the slab opened; this state may have a partly filled band, so its energy may depend more than usual on the coverage; its class is unchecked against measurements; its own record has a doubt", "r²SCAN+rVV10": -2.16, "rev-vdW-DF2": -2.34, "RPBE-D3": -1.83, "HSE06-D3": -1.18}, {"member": "GaN(0001), with H on three in four of the top Ga atoms", "note": "1.0 per nm²; O bonded to the surface's Ga at 1.80 Å; this state may have a partly filled band, so its energy may depend more than usual on the coverage; the search also met a lower product of a reaction, at -3.10 eV in r²SCAN+rVV10; its class is unchecked against measurements; its own record has a doubt", "r²SCAN+rVV10": -1.95, "rev-vdW-DF2": -2.23, "RPBE-D3": -1.98, "HSE06-D3": -1.24}, {"member": "GaN(0001), with NH₂ on three in four of the top Ga atoms and NH₃ on the rest", "note": "1.0 per nm²; O partly bonded to the surface's N at 2.28 Å, hydrogen-bonded; the search also met a lower product of a reaction, at -1.09 eV in r²SCAN+rVV10; its class is unchecked against measurements", "r²SCAN+rVV10": -0.62, "rev-vdW-DF2": -0.81, "RPBE-D3": -0.69, "HSE06-D3": -0.41, "ωB97M-V": -0.29}, {"member": "GaN(0001), with OH on three in four of the top Ga atoms and H₂O on the rest", "note": "1.0 per nm²; O bonded to the surface's Ga at 2.02 Å, with 2 O–H bonds of the slab opened, reaching below the outermost atoms; counted from a metastable form of the clean slab; this state may have a partly filled band, so its energy may depend more than usual on the coverage; the search also met a lower product of a reaction, at -0.79 eV in r²SCAN+rVV10; its class is unchecked against measurements; its own record has a doubt", "r²SCAN+rVV10": -0.68, "rev-vdW-DF2": -0.94, "RPBE-D3": -0.51, "HSE06-D3": 0.1}], "agreement": {"margin": 0.05, "all methods": {"on_each_member's_sign": {"agree": 4, "disagree": 1}, "on_each_pair's_order": {"agree": 6, "disagree": 3, "too_close_to_tell": 1}}, "rev-vdW-DF2 against r²SCAN+rVV10": {"on_each_member's_sign": {"agree": 5, "disagree": 0}, "on_each_pair's_order": {"agree": 10, "disagree": 0}, "mean_difference": -0.208, "mean_absolute_difference_as_percent_of_the_mean_size": 14.9, "mean_absolute_difference_in_changes_between_members_as_percent_of_their_mean_size": 8.7}, "RPBE-D3 against r²SCAN+rVV10": {"on_each_member's_sign": {"agree": 5, "disagree": 0}, "on_each_pair's_order": {"agree": 8, "disagree": 2}, "mean_difference": 0.096, "mean_absolute_difference_as_percent_of_the_mean_size": 9.7, "mean_absolute_difference_in_changes_between_members_as_percent_of_their_mean_size": 23.0}, "HSE06-D3 against r²SCAN+rVV10": {"on_each_member's_sign": {"agree": 4, "disagree": 1}, "on_each_pair's_order": {"agree": 6, "disagree": 3, "too_close_to_tell": 1}, "mean_difference": 0.596, "mean_absolute_difference_as_percent_of_the_mean_size": 42.6, "mean_absolute_difference_in_changes_between_members_as_percent_of_their_mean_size": 46.4}, "ωB97M-V against r²SCAN+rVV10": {"on_each_member's_sign": {"agree": 2, "disagree": 0}, "on_each_pair's_order": {"agree": 1, "disagree": 0}, "mean_difference": 0.36, "mean_absolute_difference_as_percent_of_the_mean_size": 32.6, "mean_absolute_difference_in_changes_between_members_as_percent_of_their_mean_size": 6.2}}}]}